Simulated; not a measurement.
{"formula": "Zr2V3Pt", "space_group": "P6_3/mmc", "property": "magnetic ground state among collinear orders", "method": {"name": "r²SCAN", "program": "dft", "known_error": "On metals of V to Ni other than oxides and halides in our tests, it told rightly whether a magnet has a net moment or is an antiferromagnet in 82 of 96, made strong magnets' net moments 14% too large on average, and gave moments to 13 of 22 that have no magnetic order. Its competing phases and elements may have used any of our builds. Put on one zero, their energies agreed within 0.13 meV per atom in nine of ten, but about one magnetic run in fifty ended in another state."}, "notes": ["The moments are spins alone, and a site's is that within a sphere whose radius is about 0.4 of its atom's shortest bond.", "The values with spin–orbit coupling rest on a further run, with no atom moved and the spins started along c. All the others leave it out.", "Plain r²SCAN's moments in the antiferromagnetic metals that we tested were about right where the measured ones are large, but 1 to 2 μB too high where those are about 2 μB or less. Plain r²SCAN also gives moments, small or large, to many metals that have no magnetic order."], "caution": "Some of these results are doubtful; see the notes after them.", "values": {"magnetic_order": "antiferromagnetic", "kind_of_order_is_decided_in_this_method": true, "net_moment_μB_per_formula_unit": 0.0, "site_moments_μB": {"Zr": [0.04, -0.04], "V": [0.77, -0.77, 0.37, -0.37]}, "with_spin_orbit": {"sizes_of_spin_moments_μB": {"V": {"from": 0.34, "to": 0.72}}}, "without_it_on_the_same_k_points": {"sizes_of_spin_moments_μB": {"V": {"from": 0.37, "to": 0.75}}}, "list_of_orders": [{"order": "the ground state's order (spins opposed in 2/3 of the V–V pairs at 2.46 Å)", "energy_meV_per_magnetic_atom": -8.6}, {"order": "no moments", "energy_meV_per_magnetic_atom": 0}]}, "structure": {"cell": {"a": 5.134, "c": 8.753}, "sites": [["Zr", "4f", "1/3", "2/3", 0.0596], ["V", "6h", 0.8274, 0.6548, 0.25], ["Pt", "2a", 0, 0, 0]], "relaxed_in": "r²SCAN", "starting_structure": "a guess, made by putting other elements into another crystal's structure, and relaxing or resizing it with learned potentials"}, "ground_state": {"method": "r²SCAN", "program": "dft", "energy_above_hull_meV_per_atom": 0}, "notes_on_the_results": {"notes": ["By their coarse meshes of k-points, the list's energies can be several meV off.", "Spins are opposed in 2/3 of the V–V pairs at 5.13 Å and in none at 5.26 Å. The spins form (100) layers 1.4 to 3.1 Å apart, two up and two down. DFT often gives a metal weak moments that the real one lacks, so this one's may not be real.", "This is the lowest state found from 13 collinear starts. The list's distances and energies, per magnetic atom, are from rougher runs with fewer k-points, on the structure relaxed from parallel spins. With the two compared states relaxed and with the full k-points, this state lies 11.6 meV per magnetic atom below the state without moments. The atoms that count as magnetic here are 1/3 of the V."]}}